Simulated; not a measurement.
{"title": "Ordered monolayers of R–SH (R = pentafluorophenyl) on bare AlN(10-10)", "method": "Plane-wave PAW DFT in VASP 6.6.1, at 0 K with no vibrations. rev-vdW-DF2 relaxed the structures, and r²SCAN+rVV10, optB88-vdW and BEEF-vdW are single points on those. The three vdW-DFs use VASP's recommended PAW datasets at 500 eV, and r²SCAN+rVV10 harder ones at 600 eV. The single points have real-space projectors, a dipole correction and on a metal a finer mesh of k-points than the relaxations. Smearing is Gaussian, of 0.15 eV on a metal and otherwise 0.03, and energies are extrapolated to none. At each density, rigid molecules with extended chains were packed from random starts, the learned potential PET-MAD-S with D3 relaxed and varied the best of those, and DFT relaxed the lowest few. The free molecule is the lowest of up to four conformers, with its chain extended. A second search on the potential began from the lowest arrangements of the heads and their protons that it had found with ethyl tails.", "known_errors": "This kind of calculation missed our marks against measured monolayers, each of which was compared at its measured density, or else at the one with the lowest energy per molecule. For 33 layers the change of work function was off by 0.5 to 0.6 eV (69 to 87%, by the functional), mostly too negative, which is about as poor as guessing one value. Only 8 of those were measured from a clean face, and there rev-vdW-DF2 was off by 0.4 eV (56%). The tilts of 22 were off by 23° (109%), mostly too large. The thicknesses of 13 were off by 18%, and the densities of 18 by 19%, both mostly too small. The energies are unchecked. A second, harder search of 55 random layers found a packing over 0.1 eV lower for 3 of them, by up to 0.3 eV (16%). It moved their changes of work function, which depend strongly on the packing, by about 0.14 eV (12%) on average, and by up to 1.6 eV. Finer k-points moved 16 layers' energies by at most 0.02 eV (0.3% on average). The layer is a perfect crystal with at most three molecules in its cell, on a flat face. So small a cell can space the heads unevenly, which overstates a layer's crowding. A real layer has disordered chains, domains and pinholes, and may rebuild the face, as thiolates do on Cu, Ag and Au by binding adatoms. The search started from the stated form of the head, with acidic protons free to move, so another form may be lower. No barrier to forming the layer, or to its falling apart, was calculated. The energies leave out the entropy that a gas loses on binding, and any solvent, so they don't by themselves say which density forms. ", "face": {"name": "bare AlN(10-10)", "made": "The slab was cut from the bulk crystal, with 4 bilayers and a bare, relaxed back. The lowest 2 are held. It keeps the lattice constants of r²SCAN+rVV10, and was relaxed again in each layer's own cell."}, "molecule": {"formula": "C₆HF₅S", "smiles": "Sc1c(F)c(F)c(F)c(F)c1F", "R": "pentafluorophenyl"}, "equation": "R–SH → RS* + H*", "notation": "* marks what is on the face, and a negative energy is downhill from the clean face and the gas. The H* is on one of the face's anions. A tilt is from the face's normal, and the thickness runs from the clean face's highest atom to each molecule's highest, both other than H, and is averaged over the cell's molecules. The change of work function is that of the vacuum level over the face, against that under the slab. It leaves out band bending.", "layers": [{"molecules_per_nm²": 4.32, "area_per_molecule_Å²": 23.2, "molecules_in_the_cell": 2, "k_points": "2×3", "energy_of_the_equation_per_molecule_eV": {"rev-vdW-DF2": -3.11, "r²SCAN+rVV10": -3.41, "optB88-vdW": -3.36, "BEEF-vdW": -2.83}, "energy_per_area_in_rev-vdW-DF2_eV_per_nm²": -13.5, "change_of_work_function_eV": {"rev-vdW-DF2": 1.02, "r²SCAN+rVV10": 1.01, "optB88-vdW": 1.06, "BEEF-vdW": 1.19}, "tilt_of_each_tail_degrees": [19, 18], "thickness_Å": 7.4, "each_molecule's_bonds_to_the_face_Å": ["S–Al 2.33, S–Al 2.69", "S–Al 2.34, S–Al 2.66"], "packings_relaxed_with_the_potential": 374, "DFT's_other_packings_above_it_eV_per_molecule": [0.0, 0.15]}, {"molecules_per_nm²": 3.24, "area_per_molecule_Å²": 30.9, "molecules_in_the_cell": 2, "k_points": "2×2", "energy_of_the_equation_per_molecule_eV": {"rev-vdW-DF2": -3.52, "r²SCAN+rVV10": -3.88, "optB88-vdW": -3.79, "BEEF-vdW": -3.16}, "energy_per_area_in_rev-vdW-DF2_eV_per_nm²": -11.4, "change_of_work_function_eV": {"rev-vdW-DF2": 0.59, "r²SCAN+rVV10": 0.61, "optB88-vdW": 0.61, "BEEF-vdW": 0.71}, "tilt_of_each_tail_degrees": [66, 66], "thickness_Å": 5.8, "each_molecule's_bonds_to_the_face_Å": ["F–Al 1.98, S–Al 2.34", "F–Al 1.98, S–Al 2.34"], "packings_relaxed_with_the_potential": 391, "DFT's_other_packings_above_it_eV_per_molecule": [0.0, 0.18]}, {"molecules_per_nm²": 2.59, "area_per_molecule_Å²": 38.6, "molecules_in_the_cell": 2, "k_points": "2×2", "energy_of_the_equation_per_molecule_eV": {"rev-vdW-DF2": -3.52, "r²SCAN+rVV10": -3.85, "optB88-vdW": -3.77, "BEEF-vdW": -3.25}, "energy_per_area_in_rev-vdW-DF2_eV_per_nm²": -9.1, "change_of_work_function_eV": {"rev-vdW-DF2": 0.45, "r²SCAN+rVV10": 0.48, "optB88-vdW": 0.47, "BEEF-vdW": 0.55}, "tilt_of_each_tail_degrees": [64, 69], "thickness_Å": 5.4, "each_molecule's_bonds_to_the_face_Å": ["F–Al 2.00, S–Al 2.32", "F–Al 2.05, S–Al 2.31"], "packings_relaxed_with_the_potential": 361, "DFT's_other_packings_above_it_eV_per_molecule": [0.08, 0.15]}], "between_the_densities": {"molecules_per_nm²_with_the_lowest_energy_per_molecule": {"rev-vdW-DF2": 2.59, "r²SCAN+rVV10": 3.24, "optB88-vdW": 3.24, "BEEF-vdW": 2.59}, "one_density_is_within_0.05_eV_of_the_lowest_in_every_method": true, "energy_of_each_added_molecule_eV": {"from 2.59 to 3.24 per nm²": {"rev-vdW-DF2": -3.5, "r²SCAN+rVV10": -4.0, "optB88-vdW": -3.9, "BEEF-vdW": -2.8}, "from 3.24 to 4.32 per nm²": {"rev-vdW-DF2": -1.9, "r²SCAN+rVV10": -2.0, "optB88-vdW": -2.1, "BEEF-vdW": -1.8}}, "note": "An added molecule's energy is a small difference between two layers, which magnifies their errors several times."}, "structure_of_one_layer": {"molecules_per_nm²": 3.24, "cell_Å": [[-7.818, 1.462, 0.0], [-3.133, -7.311, 0.0], [0.0, 0.0, 36.0]], "atoms_Å": ["Al -4.17 -2.07 1.20 held", "N -4.99 -0.53 1.00 held", "Al -3.90 0.72 1.76 held", "N -7.93 -4.92 1.84 held", "Al -2.75 -1.44 3.68 held", "N -3.64 0.22 3.64 held", "Al -5.67 -5.85 4.51 held", "N -6.57 -4.17 4.53 held", "Al -1.37 -0.72 6.34", "N -5.40 -6.36 6.33", "Al -7.04 -6.56 7.22", "N -7.93 -4.89 7.23", "Al -2.78 -1.48 9.05", "N -3.62 0.22 9.04", "Al -5.68 -5.86 9.96", "N -6.56 -4.20 9.90", "Al -1.43 -0.61 1.20 held", "N -5.39 -6.38 1.00 held", "Al -4.30 -5.13 1.76 held", "N -5.19 -3.46 1.84 held", "Al -3.14 -7.29 3.68 held", "N -4.03 -5.63 3.64 held", "Al -2.94 -4.38 4.51 held", "N -3.83 -2.71 4.53 held", "Al -9.59 -5.11 6.35", "N -2.67 -4.89 6.34", "Al -4.32 -5.11 7.24", "N -5.22 -3.44 7.25", "Al -7.78 1.48 9.07", "N -4.04 -5.65 9.07", "Al -2.98 -4.29 9.78", "N -3.82 -2.71 9.87", "Al -9.65 -5.00 1.20 held", "N -2.65 -4.92 1.00 held", "Al -9.38 -2.21 1.76 held", "N -2.45 -2.00 1.84 held", "Al -8.22 -4.37 3.68 held", "N -9.11 -2.70 3.64 held", "Al -8.02 -1.46 4.51 held", "N -1.09 -1.24 4.53 held", "Al -6.85 -3.64 6.34", "N -7.74 -1.97 6.33", "Al -1.56 -3.64 7.22", "N -2.46 -1.96 7.23", "Al -8.25 -4.40 9.05", "N -9.09 -2.70 9.04", "Al -8.02 -1.47 9.96", "N -1.09 -1.27 9.91", "Al -6.91 -3.54 1.20 held", "N -7.73 -1.99 1.00 held", "Al -6.64 -0.75 1.76 held", "N -7.53 0.93 1.84 held", "Al -5.49 -2.90 3.68 held", "N -6.37 -1.24 3.64 held", "Al -5.28 0.00 4.51 held", "N -9.31 -5.63 4.53 held", "Al -4.11 -2.19 6.35", "N -5.01 -0.51 6.34", "Al -6.66 -0.73 7.24", "N -7.56 0.95 7.25", "Al -5.43 -2.90 9.07", "N -6.38 -1.26 9.07", "Al -5.32 0.10 9.78", "N -9.30 -5.63 9.87", "S -5.27 -6.48 12.18", "C -6.73 -6.00 13.03", "C -6.70 -5.16 14.15", "F -5.52 -4.80 14.71", "C -7.87 -4.65 14.72", "F -7.80 -3.79 15.76", "C -9.11 -4.99 14.20", "F -10.24 -4.46 14.72", "C -9.19 -5.90 13.14", "F -10.38 -6.24 12.63", "C -8.00 -6.40 12.63", "F -8.09 -7.47 11.71", "S 0.21 -3.56 12.18", "C -1.25 -3.07 13.03", "C -2.53 -3.47 12.63", "F -2.62 -4.54 11.71", "C -3.71 -2.97 13.14", "F -4.90 -3.32 12.64", "C -3.63 -2.07 14.20", "F -4.76 -1.54 14.72", "C -2.39 -1.73 14.73", "F -2.31 -0.87 15.76", "C -1.22 -2.23 14.15", "F -0.04 -1.88 14.71", "H -1.28 -0.99 10.88", "H -6.76 -3.92 10.88"]}, "run_times": ["rev-vdW-DF2 relaxation of a molecule in VASP, with the learned potential PET-MAD-S choosing the steps (13 atoms): 239 s on 32 vCPUs (AMD EPYC).", "single points of a molecule in VASP, in rev-vdW-DF2, optB88-vdW, BEEF-vdW (13 atoms): 351 s on 32 vCPUs (AMD EPYC).", "single points of a molecule in VASP, in r²SCAN+rVV10 (13 atoms): 213 s on 32 vCPUs (AMD EPYC).", "search over packings with the learned potential PET-MAD-S and D3, 18 runs (66 to 106 atoms): 228 to 718 s each on 32 vCPUs (AMD EPYC, Intel Xeon).", "rev-vdW-DF2 relaxation in VASP, with the learned potential PET-MAD-S choosing the steps, 16 runs (64 to 106 atoms): 189 to 1,300 s each on 32 vCPUs (AMD EPYC, Intel Xeon).", "rev-vdW-DF2 relaxation in VASP, with the learned potential PET-MAD-S choosing the steps, 3 runs (48 atoms): 300 to 737 s each on 16 vCPUs (AMD EPYC).", "single points in VASP, in rev-vdW-DF2, optB88-vdW, BEEF-vdW, 5 runs (64 to 106 atoms): 244 to 652 s each on 32 vCPUs (AMD EPYC, Intel Xeon).", "single points in VASP, in r²SCAN+rVV10, 6 runs (48 to 106 atoms): 333 to 1,259 s each on 32 vCPUs (AMD EPYC, Intel Xeon).", "single points in VASP, in rev-vdW-DF2, with spin, 3 runs (74 to 106 atoms): 438 to 533 s each on 32 vCPUs (AMD EPYC).", "single points in VASP, in rev-vdW-DF2, optB88-vdW, BEEF-vdW (48 atoms): 432 s on 16 vCPUs (AMD EPYC)."]}